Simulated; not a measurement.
{"series": "Diffusion of Ru in place of Al, with one Al vacancy, along grain boundaries of Al3Sc (L12)", "what_changes": "the boundary", "about": "These values are gathered from the members' own records, and the series may have further members that aren't given here. A pair of members is compared in the methods that have both. The methods disagree on it if two put it in opposite orders, each by more than any stated margin, and it's otherwise too close to tell if one is within that margin. Signs are counted likewise. A percentage is null where the mean size is within the margin. Agreement between methods doesn't show that they're right.", "quantities": [{"quantity": "migration barrier in the easiest direction, in eV", "methods_and_checks": ["r²SCAN forms and saddles in the DFT code, from a learned potential's search, with the other methods as single points on those structures, scaled to their own lattices. They're at 0 K, with one defect in a small periodic cell. Each migration barrier counts from the lowest state in its own cell, so a boundary that binds the mover can have a higher one than the crystal and still carry more. A migration barrier leaves out the cost of forming the defect. Antisites weren't sought beside a guest, while one of the host's own defects stands for any small group that was found with that atom less or more. Too few measurements could be compared to pass or fail our migration barriers in conducting compounds. The mean error of r²SCAN was 1.56 eV for 3 loosely measured activation energies of guests in films of TiN (205% of their size, with all of ours too high). Such measurements disagree widely, and a film may have open gaps between its grains."], "members": [{"member": "Σ5 (210)[001] symmetric tilt boundary", "r²SCAN": 1.61, "PBEsol": 1.67, "RPBE": 1.51}, {"member": "Σ3 (112)[1-10] symmetric tilt boundary", "r²SCAN": 1.58, "PBEsol": 1.4, "RPBE": 1.36}, {"member": "Σ5 (310)[001] symmetric tilt boundary", "r²SCAN": 2.55, "PBEsol": 2.45, "RPBE": 2.22}], "agreement": {"margin": 0.05, "all methods": {"on_each_member's_sign": {"agree": 3, "disagree": 0}, "on_each_pair's_order": {"agree": 2, "disagree": 0, "too_close_to_tell": 1}}, "PBEsol against r²SCAN": {"on_each_member's_sign": {"agree": 3, "disagree": 0}, "on_each_pair's_order": {"agree": 2, "disagree": 0, "too_close_to_tell": 1}, "mean_difference": -0.0733, "mean_absolute_difference_as_percent_of_the_mean_size": 5.9, "mean_absolute_difference_in_changes_between_members_as_percent_of_their_mean_size": 24.7}, "RPBE against r²SCAN": {"on_each_member's_sign": {"agree": 3, "disagree": 0}, "on_each_pair's_order": {"agree": 2, "disagree": 0, "too_close_to_tell": 1}, "mean_difference": -0.217, "mean_absolute_difference_as_percent_of_the_mean_size": 11.3, "mean_absolute_difference_in_changes_between_members_as_percent_of_their_mean_size": 23.7}}}, {"quantity": "segregation energy of the lowest state, in eV (negative where it's bound)", "methods_and_checks": ["r²SCAN forms and saddles in the DFT code, from a learned potential's search, with the other methods as single points on those structures, scaled to their own lattices. They're at 0 K, with one defect in a small periodic cell. Each migration barrier counts from the lowest state in its own cell, so a boundary that binds the mover can have a higher one than the crystal and still carry more. A migration barrier leaves out the cost of forming the defect. Antisites weren't sought beside a guest, while one of the host's own defects stands for any small group that was found with that atom less or more. Too few measurements could be compared to pass or fail our migration barriers in conducting compounds. The mean error of r²SCAN was 1.56 eV for 3 loosely measured activation energies of guests in films of TiN (205% of their size, with all of ours too high). Such measurements disagree widely, and a film may have open gaps between its grains. "], "members": [{"member": "Σ5 (210)[001] symmetric tilt boundary", "r²SCAN": -1.89, "PBEsol": -2.08, "RPBE": -1.77}, {"member": "Σ3 (112)[1-10] symmetric tilt boundary", "r²SCAN": -0.63, "PBEsol": -0.42, "RPBE": -0.35}, {"member": "Σ5 (310)[001] symmetric tilt boundary", "r²SCAN": -2.69, "PBEsol": -2.56, "RPBE": -2.31}], "agreement": {"margin": 0.05, "all methods": {"on_each_member's_sign": {"agree": 3, "disagree": 0}, "on_each_pair's_order": {"agree": 3, "disagree": 0}}, "PBEsol against r²SCAN": {"on_each_member's_sign": {"agree": 3, "disagree": 0}, "on_each_pair's_order": {"agree": 3, "disagree": 0}, "mean_difference": 0.05, "mean_absolute_difference_as_percent_of_the_mean_size": 10.2, "mean_absolute_difference_in_changes_between_members_as_percent_of_their_mean_size": 19.4}, "RPBE against r²SCAN": {"on_each_member's_sign": {"agree": 3, "disagree": 0}, "on_each_pair's_order": {"agree": 3, "disagree": 0}, "mean_difference": 0.26, "mean_absolute_difference_as_percent_of_the_mean_size": 15.0, "mean_absolute_difference_in_changes_between_members_as_percent_of_their_mean_size": 12.6}}}, {"quantity": "migration barrier in the easiest direction less the perfect crystal's, in eV", "methods_and_checks": ["r²SCAN forms and saddles in the DFT code, from a learned potential's search, with the other methods as single points on those structures, scaled to their own lattices. They're at 0 K, with one defect in a small periodic cell. Each migration barrier counts from the lowest state in its own cell, so a boundary that binds the mover can have a higher one than the crystal and still carry more. A migration barrier leaves out the cost of forming the defect. Antisites weren't sought beside a guest, while one of the host's own defects stands for any small group that was found with that atom less or more. Too few measurements could be compared to pass or fail our migration barriers in conducting compounds. The mean error of r²SCAN was 1.56 eV for 3 loosely measured activation energies of guests in films of TiN (205% of their size, with all of ours too high). Such measurements disagree widely, and a film may have open gaps between its grains."], "members": [{"member": "Σ5 (210)[001] symmetric tilt boundary", "r²SCAN": -0.42, "PBEsol": -0.33, "RPBE": -0.32}, {"member": "Σ3 (112)[1-10] symmetric tilt boundary", "r²SCAN": -0.45, "PBEsol": -0.6, "RPBE": -0.47}, {"member": "Σ5 (310)[001] symmetric tilt boundary", "r²SCAN": 0.52, "PBEsol": 0.45, "RPBE": 0.39}], "agreement": {"margin": 0.05, "all methods": {"on_each_member's_sign": {"agree": 3, "disagree": 0}, "on_each_pair's_order": {"agree": 2, "disagree": 0, "too_close_to_tell": 1}}, "PBEsol against r²SCAN": {"on_each_member's_sign": {"agree": 3, "disagree": 0}, "on_each_pair's_order": {"agree": 2, "disagree": 0, "too_close_to_tell": 1}, "mean_difference": -0.0433, "mean_absolute_difference_as_percent_of_the_mean_size": 22.3, "mean_absolute_difference_in_changes_between_members_as_percent_of_their_mean_size": 24.7}, "RPBE against r²SCAN": {"on_each_member's_sign": {"agree": 3, "disagree": 0}, "on_each_pair's_order": {"agree": 2, "disagree": 0, "too_close_to_tell": 1}, "mean_difference": -0.0167, "mean_absolute_difference_as_percent_of_the_mean_size": 18.0, "mean_absolute_difference_in_changes_between_members_as_percent_of_their_mean_size": 23.7}}}, {"quantity": "activation energy of that mover's dilute flux in the easiest direction less the perfect crystal's, in eV (with the segregation energy counted)", "methods_and_checks": ["r²SCAN forms and saddles in the DFT code, from a learned potential's search, with the other methods as single points on those structures, scaled to their own lattices. They're at 0 K, with one defect in a small periodic cell. Each migration barrier counts from the lowest state in its own cell, so a boundary that binds the mover can have a higher one than the crystal and still carry more. A migration barrier leaves out the cost of forming the defect. Antisites weren't sought beside a guest, while one of the host's own defects stands for any small group that was found with that atom less or more. Too few measurements could be compared to pass or fail our migration barriers in conducting compounds. The mean error of r²SCAN was 1.56 eV for 3 loosely measured activation energies of guests in films of TiN (205% of their size, with all of ours too high). Such measurements disagree widely, and a film may have open gaps between its grains. "], "members": [{"member": "Σ5 (210)[001] symmetric tilt boundary", "r²SCAN": -2.31, "PBEsol": -2.41, "RPBE": -2.09}, {"member": "Σ3 (112)[1-10] symmetric tilt boundary", "r²SCAN": -1.08, "PBEsol": -1.02, "RPBE": -0.82}, {"member": "Σ5 (310)[001] symmetric tilt boundary", "r²SCAN": -2.16, "PBEsol": -2.11, "RPBE": -1.92}], "agreement": {"margin": 0.05, "all methods": {"on_each_member's_sign": {"agree": 3, "disagree": 0}, "on_each_pair's_order": {"agree": 3, "disagree": 0}}, "PBEsol against r²SCAN": {"on_each_member's_sign": {"agree": 3, "disagree": 0}, "on_each_pair's_order": {"agree": 3, "disagree": 0}, "mean_difference": 0.00333, "mean_absolute_difference_as_percent_of_the_mean_size": 3.8, "mean_absolute_difference_in_changes_between_members_as_percent_of_their_mean_size": 13.0}, "RPBE against r²SCAN": {"on_each_member's_sign": {"agree": 3, "disagree": 0}, "on_each_pair's_order": {"agree": 3, "disagree": 0}, "mean_difference": 0.24, "mean_absolute_difference_as_percent_of_the_mean_size": 13.0, "mean_absolute_difference_in_changes_between_members_as_percent_of_their_mean_size": 3.3}}}]}